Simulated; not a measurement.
{"series": "Reactions of In(CH3)3 in the gas: abstraction at C–H", "what_changes": "the other molecule", "about": "These values are gathered from the members' own records, and the series may have further members that aren't given here. A pair of members is compared in the methods that have both. The methods disagree on it if two put it in opposite orders, each by more than any stated margin, and it's otherwise too close to tell if one is within that margin. Signs are counted likewise. A percentage is null where the mean size is within the margin. Agreement between methods doesn't show that they're right.", "quantities": [{"quantity": "the reaction's enthalpy at 298 K, in kJ/mol", "methods_and_checks": ["Single points in def2-TZVPD in PySCF, on ωB97X-D3(BJ) structures (or in a few cases ωB97X-V's) that the learned potential OrbMol-v2 proposed, with harmonic thermal terms. Each is one reaction of free molecules in the gas, which was listed by rule, and the pair may react faster in another way. Against measurements on small molecules, ωB97M-V missed three of our five marks. Its reaction enthalpies are off by 7 kJ/mol on average (8%) in 27 cases with no transition metal, which passed, and by 20 (24%) in 14 with one, which missed. Its 16 rates of abstraction are off threefold on average, which passed. Its 12 other rates are off twentyfold, and their changes between like cases by 106%, which missed. The worst are its only two of transition metals: Ti(NMe2)4 with NH3 is ten million times too slow, for no known reason, and Fe(CO)4 with H2, which changes spin, 20,000 times too fast. Its 20 activation energies are off by 7 kJ/mol (42%), which missed. In that order CCSD(T), which lacks that Ti case, is off by 6%, 16%, elevenfold, eightfold and 21%. Four more cases have no calculated rate. Nearly all the rates are of silanes and germanes, and none is of Mo, W, Ru, Rh or Ir, nor of an exchange between centres, a silylation, an addition to an oxo or a transfer of O."], "members": [{"member": "In(CH3)3 + Br → In(CH2)(CH3)2 + HBr", "note": "Its own record has doubts.", "ωB97M-V": 60.7, "PW6B95-D3(BJ)": 56.1, "PBE0-D3(BJ)": 49.6, "r²SCAN-D4": 36.5}, {"member": "In(CH3)3 + CF3 → In(CH2)(CH3)2 + CHF3", "ωB97M-V": -26.3, "PW6B95-D3(BJ)": -17.9, "PBE0-D3(BJ)": -18.0, "r²SCAN-D4": -18.9}, {"member": "In(CH3)3 + CH3 → In(CH2)(CH3)2 + CH4", "ωB97M-V": -19.9, "PW6B95-D3(BJ)": -21.5, "PBE0-D3(BJ)": -19.2, "r²SCAN-D4": -18.4}, {"member": "In(CH3)3 + Cl → In(CH2)(CH3)2 + HCl", "note": "Its own record has doubts.", "ωB97M-V": -12.4, "PW6B95-D3(BJ)": -11.0, "PBE0-D3(BJ)": -15.7, "r²SCAN-D4": -26.5}, {"member": "In(CH3)3 + F → In(CH2)(CH3)2 + HF", "note": "Its own record has doubts.", "ωB97M-V": -141.7, "PW6B95-D3(BJ)": -140.7, "PBE0-D3(BJ)": -141.7, "r²SCAN-D4": -153.7}, {"member": "In(CH3)3 + H → In(CH2)(CH3)2 + H2", "ωB97M-V": -12.3, "PW6B95-D3(BJ)": -13.3, "PBE0-D3(BJ)": -8.1, "r²SCAN-D4": -27.2}, {"member": "In(CH3)3 + NH2 → In(CH2)(CH3)2 + NH3", "ωB97M-V": -28.3, "PW6B95-D3(BJ)": -26.6, "PBE0-D3(BJ)": -27.7, "r²SCAN-D4": -28.5}, {"member": "In(CH3)3 + O → In(CH2)(CH3)2 + OH (O as a triplet)", "note": "Its own record has doubts.", "ωB97M-V": -10.9, "PW6B95-D3(BJ)": -8.3, "PBE0-D3(BJ)": -15.6, "r²SCAN-D4": -33.3}, {"member": "In(CH3)3 + OH → In(CH2)(CH3)2 + H2O", "note": "Its own record has doubts.", "ωB97M-V": -70.8, "PW6B95-D3(BJ)": -68.7, "PBE0-D3(BJ)": -70.9, "r²SCAN-D4": -76.8}], "agreement": {"margin": 4.0, "all methods": {"on_each_member's_sign": {"agree": 9, "disagree": 0}, "on_each_pair's_order": {"agree": 22, "disagree": 8, "too_close_to_tell": 6}}, "PW6B95-D3(BJ) against ωB97M-V": {"on_each_member's_sign": {"agree": 9, "disagree": 0}, "on_each_pair's_order": {"agree": 31, "disagree": 0, "too_close_to_tell": 5}, "mean_difference": 1.11, "mean_absolute_difference_as_percent_of_the_mean_size": 6.4, "mean_absolute_difference_in_changes_between_members_as_percent_of_their_mean_size": 6.9}, "PBE0-D3(BJ) against ωB97M-V": {"on_each_member's_sign": {"agree": 9, "disagree": 0}, "on_each_pair's_order": {"agree": 27, "disagree": 0, "too_close_to_tell": 9}, "mean_difference": -0.6, "mean_absolute_difference_as_percent_of_the_mean_size": 8.6, "mean_absolute_difference_in_changes_between_members_as_percent_of_their_mean_size": 10.9}, "r²SCAN-D4 against ωB97M-V": {"on_each_member's_sign": {"agree": 9, "disagree": 0}, "on_each_pair's_order": {"agree": 22, "disagree": 7, "too_close_to_tell": 7}, "mean_difference": -9.43, "mean_absolute_difference_as_percent_of_the_mean_size": 26.8, "mean_absolute_difference_in_changes_between_members_as_percent_of_their_mean_size": 22.8}}}, {"quantity": "the enthalpy of the fastest path's highest saddle over the free reactants at 298 K, in kJ/mol", "methods_and_checks": ["Single points in def2-TZVPD in PySCF, on ωB97X-D3(BJ) structures (or in a few cases ωB97X-V's) that the learned potential OrbMol-v2 proposed, with harmonic thermal terms. Each is one reaction of free molecules in the gas, which was listed by rule, and the pair may react faster in another way. Against measurements on small molecules, ωB97M-V missed three of our five marks. Its reaction enthalpies are off by 7 kJ/mol on average (8%) in 27 cases with no transition metal, which passed, and by 20 (24%) in 14 with one, which missed. Its 16 rates of abstraction are off threefold on average, which passed. Its 12 other rates are off twentyfold, and their changes between like cases by 106%, which missed. The worst are its only two of transition metals: Ti(NMe2)4 with NH3 is ten million times too slow, for no known reason, and Fe(CO)4 with H2, which changes spin, 20,000 times too fast. Its 20 activation energies are off by 7 kJ/mol (42%), which missed. In that order CCSD(T), which lacks that Ti case, is off by 6%, 16%, elevenfold, eightfold and 21%. Four more cases have no calculated rate. Nearly all the rates are of silanes and germanes, and none is of Mo, W, Ru, Rh or Ir, nor of an exchange between centres, a silylation, an addition to an oxo or a transfer of O."], "members": [{"member": "In(CH3)3 + CF3 → In(CH2)(CH3)2 + CHF3", "ωB97M-V": 27.5, "PW6B95-D3(BJ)": 27.0, "PBE0-D3(BJ)": 21.6, "r²SCAN-D4": 14.6}, {"member": "In(CH3)3 + CH3 → In(CH2)(CH3)2 + CH4", "ωB97M-V": 50.4, "PW6B95-D3(BJ)": 39.5, "PBE0-D3(BJ)": 34.6, "r²SCAN-D4": 35.0}, {"member": "In(CH3)3 + Cl → In(CH2)(CH3)2 + HCl", "note": "Its own record has doubts.", "ωB97M-V": -31.9, "PW6B95-D3(BJ)": -33.2, "PBE0-D3(BJ)": -43.4, "r²SCAN-D4": -59.1}, {"member": "In(CH3)3 + F → In(CH2)(CH3)2 + HF", "note": "Its own record has doubts.", "ωB97M-V": -160.6, "PW6B95-D3(BJ)": -161.9, "PBE0-D3(BJ)": -167.6, "r²SCAN-D4": -194.5}, {"member": "In(CH3)3 + H → In(CH2)(CH3)2 + H2", "ωB97M-V": 32.5, "PW6B95-D3(BJ)": 23.8, "PBE0-D3(BJ)": 20.1, "r²SCAN-D4": 3.8}, {"member": "In(CH3)3 + NH2 → In(CH2)(CH3)2 + NH3", "ωB97M-V": 17.6, "PW6B95-D3(BJ)": 16.5, "PBE0-D3(BJ)": 5.9, "r²SCAN-D4": -4.9}, {"member": "In(CH3)3 + O → In(CH2)(CH3)2 + OH (O as a triplet)", "note": "Its own record has doubts.", "ωB97M-V": -50.4, "PW6B95-D3(BJ)": -57.7, "PBE0-D3(BJ)": -64.9, "r²SCAN-D4": -102.5}, {"member": "In(CH3)3 + OH → In(CH2)(CH3)2 + H2O", "note": "Its own record has doubts.", "ωB97M-V": -53.5, "PW6B95-D3(BJ)": -53.3, "PBE0-D3(BJ)": -62.2, "r²SCAN-D4": -82.3}], "agreement": {"margin": 4.0, "all methods": {"on_each_member's_sign": {"agree": 6, "disagree": 1, "too_close_to_tell": 1}, "on_each_pair's_order": {"agree": 26, "disagree": 1, "too_close_to_tell": 1}}, "PW6B95-D3(BJ) against ωB97M-V": {"on_each_member's_sign": {"agree": 8, "disagree": 0}, "on_each_pair's_order": {"agree": 26, "disagree": 0, "too_close_to_tell": 2}, "mean_difference": -3.86, "mean_absolute_difference_as_percent_of_the_mean_size": 7.4, "mean_absolute_difference_in_changes_between_members_as_percent_of_their_mean_size": 6.3}, "PBE0-D3(BJ) against ωB97M-V": {"on_each_member's_sign": {"agree": 8, "disagree": 0}, "on_each_pair's_order": {"agree": 26, "disagree": 0, "too_close_to_tell": 2}, "mean_difference": -10.9, "mean_absolute_difference_as_percent_of_the_mean_size": 20.6, "mean_absolute_difference_in_changes_between_members_as_percent_of_their_mean_size": 5.4}, "r²SCAN-D4 against ωB97M-V": {"on_each_member's_sign": {"agree": 6, "disagree": 1, "too_close_to_tell": 1}, "on_each_pair's_order": {"agree": 26, "disagree": 1, "too_close_to_tell": 1}, "mean_difference": -27.7, "mean_absolute_difference_as_percent_of_the_mean_size": 52.2, "mean_absolute_difference_in_changes_between_members_as_percent_of_their_mean_size": 17.7}}}]}